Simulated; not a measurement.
{"material": "amorphous Al₅₄Si₂₃Sr₂₃ oxide", "family": "silicate, aluminate and oxynitride glasses", "design": {"Al": 54, "Mg": 0, "Sr": 23, "La": 0, "Y": 0, "Sc": 0, "Ta": 0, "Ti": 0, "nitrogen": 0}, "nominal_atomic_percent": {"Al": 21.6, "Si": 9.2, "Sr": 9.2, "O": 60.0}, "method": "One small cell of this glass, which a learned potential quenched from the melt. r²SCAN in the DFT code relaxed the atoms without spin, in a cell whose volume the potential had set, and HSE06 was run on the result. A gap lies between a cell's highest filled and lowest empty levels at Γ, so tail and defect states count. The formation energy is from the elements' crystals and O₂ and N₂ molecules, with no correction. The quench is many orders of magnitude faster than any real melt's, and the glass has no hydrogen or pores, so a deposited film may be denser or lighter. This composition may crystallise or unmix when it is really melted.", "check_against_measurements": "None of these values has been checked against measurements.", "atoms_in_the_cell": {"Al": 18, "O": 48, "Si": 7, "Sr": 7}, "shows_crystalline_order": false, "formation_energy_ev_per_atom": -3.136, "r2scan_gap_ev": 4.35, "hse06_gap_ev": 5.422, "relaxation": {"converged": true, "steps": 7, "energy_change_ev": -0.062, "largest_force_left_ev_per_angstrom": 0.049}, "structure_from_the_learned_potential": {"cubic_cell_side_angstrom": 10.323, "positions_angstrom": {"Al": [[4.08, 5.034, 4.134], [9.778, 8.004, 5.142], [2.23, 4.049, 2.2], [2.973, 8.308, 8.914], [2.599, 6.501, 0.915], [2.162, 7.053, 3.943], [7.089, 5.153, 5.263], [7.91, 7.002, 7.564], [5.851, 0.573, 2.862], [7.469, 1.167, 6.784], [4.034, 8.976, 2.297], [1.118, 10.066, 3.678], [6.56, 2.567, 4.659], [3.487, 4.86, 9.28], [7.063, 7.948, 3.243], [4.961, 3.448, 6.876], [4.05, 1.825, 0.73], [3.347, 2.052, 3.755]], "O": [[4.918, 4.401, 8.349], [4.928, 1.378, 4.297], [10.264, 3.861, 6.948], [9.316, 2.839, 9.315], [3.638, 2.237, 6.924], [6.79, 8.978, 9.951], [7.565, 0.176, 2.466], [7.912, 3.758, 4.555], [7.778, 7.565, 1.647], [6.444, 2.551, 6.54], [6.575, 0.277, 7.908], [7.505, 0.873, 4.976], [5.331, 4.36, 5.319], [0.516, 9.356, 5.181], [0.492, 3.742, 2.364], [2.702, 8.755, 3.549], [1.656, 9.138, 9.832], [6.575, 8.09, 7.429], [2.135, 1.002, 4.347], [1.143, 1.719, 7.964], [4.464, 9.18, 8.585], [5.159, 4.719, 2.707], [7.247, 6.491, 4.16], [2.873, 4.71, 0.607], [3.302, 6.334, 5.072], [4.53, 0.323, 1.656], [2.859, 3.722, 4.098], [3.71, 7.838, 1.079], [0.7, 9.656, 1.98], [2.956, 6.555, 9.277], [6.488, 2.385, 2.829], [9.434, 8.882, 10.323], [5.589, 8.978, 3.258], [2.315, 4.003, 8.309], [8.13, 6.777, 9.362], [2.214, 8.364, 7.326], [7.453, 5.47, 6.929], [5.403, 2.962, 0.602], [2.523, 5.865, 2.672], [9.824, 0.884, 3.619], [0.452, 6.748, 4.406], [8.44, 8.816, 4.167], [3.033, 2.41, 2.029], [9.152, 1.41, 7.109], [0.867, 7.103, 1.005], [3.251, 1.773, 9.533], [7.558, 4.249, 1.329], [9.379, 7.603, 6.8]], "Si": [[8.436, 0.12, 3.823], [2.623, 2.405, 8.206], [6.125, 3.706, 1.88], [8.01, 8.025, 0.104], [0.631, 8.692, 0.692], [6.071, 9.192, 8.485], [10.018, 2.602, 7.897]], "Sr": [[1.426, 5.993, 6.969], [3.601, 9.806, 5.953], [9.287, 5.665, 2.473], [0.248, 9.649, 7.77], [9.229, 2.136, 1.335], [0.221, 2.946, 4.731], [7.273, 4.303, 9.165]]}}, "structure_relaxed_by_dft": {"cubic_cell_side_angstrom": 10.323, "positions_angstrom": {"Al": [[4.068, 5.035, 4.117], [9.786, 8.001, 5.141], [2.229, 4.044, 2.199], [3.001, 8.326, 8.936], [2.609, 6.488, 0.912], [2.153, 7.035, 3.923], [7.083, 5.152, 5.269], [7.91, 7.006, 7.559], [5.83, 0.566, 2.872], [7.474, 1.192, 6.795], [4.03, 8.958, 2.27], [1.105, 10.061, 3.669], [6.534, 2.589, 4.668], [3.482, 4.87, 9.274], [7.062, 7.944, 3.238], [4.957, 3.469, 6.889], [4.032, 1.816, 0.724], [3.332, 2.044, 3.763]], "O": [[4.924, 4.423, 8.361], [4.895, 1.341, 4.309], [10.253, 3.908, 6.945], [9.325, 2.831, 9.309], [3.632, 2.273, 6.923], [6.797, 8.971, 9.974], [7.543, 0.169, 2.478], [7.906, 3.762, 4.567], [7.795, 7.556, 1.651], [6.438, 2.566, 6.552], [6.644, 0.305, 7.97], [7.481, 0.866, 4.992], [5.33, 4.347, 5.303], [0.543, 9.338, 5.184], [0.486, 3.744, 2.37], [2.695, 8.735, 3.523], [1.661, 9.142, 9.83], [6.591, 8.119, 7.438], [2.109, 1.001, 4.344], [1.146, 1.738, 7.936], [4.486, 9.213, 8.606], [5.165, 4.707, 2.703], [7.255, 6.489, 4.161], [2.878, 4.698, 0.6], [3.295, 6.34, 5.073], [4.525, 0.31, 1.653], [2.854, 3.717, 4.095], [3.718, 7.839, 1.036], [0.704, 9.668, 1.968], [2.939, 6.564, 9.274], [6.448, 2.379, 2.849], [9.449, 8.865, 10.316], [5.571, 8.954, 3.258], [2.299, 4.023, 8.311], [8.134, 6.781, 9.36], [2.241, 8.387, 7.343], [7.452, 5.472, 6.931], [5.394, 2.95, 0.601], [2.559, 5.854, 2.67], [9.804, 0.876, 3.626], [0.439, 6.746, 4.378], [8.439, 8.819, 4.176], [3.021, 2.398, 2.032], [9.163, 1.459, 7.057], [0.886, 7.114, 1.037], [3.234, 1.789, 9.527], [7.555, 4.218, 1.334], [9.388, 7.603, 6.799]], "Si": [[8.412, 0.122, 3.836], [2.616, 2.43, 8.197], [6.119, 3.685, 1.876], [8.023, 8.021, 0.11], [0.647, 8.69, 0.689], [6.09, 9.214, 8.51], [10.024, 2.63, 7.876]], "Sr": [[1.437, 6.014, 6.993], [3.612, 9.683, 5.88], [9.275, 5.643, 2.472], [0.261, 9.657, 7.765], [9.276, 2.111, 1.317], [0.211, 2.927, 4.756], [7.277, 4.306, 9.173]]}}, "run_times": ["a learned potential's quench at 7 K/ps in LAMMPS, 4 melts to a run, 4 runs (397 to 400 atoms): 3,389 to 3,742 s each on 4 vCPUs (AMD EPYC).", "a learned potential's quench of 6 small cells in LAMMPS (80 atoms): 233 s on 4 vCPUs (AMD EPYC).", "r²SCAN relaxation, 6 runs (78 to 83 atoms): 24 to 81 s each on 16 vCPUs (AMD EPYC, Intel Xeon).", "r²SCAN single point, 6 runs (78 to 83 atoms): 7 to 11 s each on 16 vCPUs (AMD EPYC, Intel Xeon).", "HSE06 single point, 6 runs (78 to 83 atoms): 14 to 24 s each on 16 vCPUs (AMD EPYC, Intel Xeon)."]}